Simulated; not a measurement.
{"formula": "Sc3Sb2Te", "space_group": "P6_3/mmc", "property": "plasma frequency and Fermi velocity", "method": {"name": "r²SCAN+rVV10", "program": "Our DFT code and BoltzTraP2 26.3.1", "known_error": "In our tests on 28 metals, its plasma frequencies missed the measured ones by 13% in the median and were mostly too high, most of all in the magnets Fe and FeSn, at 1.7 and 2.6 times the measured."}, "notes": ["BoltzTraP2 interpolated the bands from 384 irreducible k-points. The sums over the Fermi surface are at 300 K, without spin–orbit coupling. The plasma frequency is Drude's, unscreened. All electrons are taken to have one mean free path λ, which isn't calculated. Correlations that make electrons heavier are left out."], "values": {"plasma_frequency_eV": 2.78, "rms_fermi_velocity_1e5_m_per_s": 4.57, "resistivity_times_mean_free_path_1e-16_ohm_m2": 29.7, "lowest_plasma_frequency_eV": 1.09, "highest_plasma_frequency_eV": 3.31, "resistivity_times_mean_free_path_along_best_axis_1e-16_ohm_m2": 21.1, "resistivity_times_mean_free_path_along_worst_axis_1e-16_ohm_m2": 162}, "structure": {"cell": {"a": 4.152, "c": 20.275}, "sites": [["Sc", "2a", 0, 0, 0], ["Sc", "4f", "1/3", "2/3", 0.16], ["Sb", "4f", "1/3", "2/3", 0.5824], ["Te", "2b", 0, 0, 0.25]], "relaxed_in": "r²SCAN+rVV10", "starting_structure": "a guess, made by putting other elements into another crystal's structure, and relaxing or resizing it with learned potentials"}, "ground_state": {"method": "r²SCAN+rVV10", "program": "our DFT code", "energy_above_hull_meV_per_atom": 0, "magnetic_order": "none"}, "notes_on_the_results": {"notes": ["The plasma frequency is 3.31 eV in the ab plane and 1.09 along c, with a root mean square of 2.78. On their own k-mesh, these sums have 0.36 states per eV and atom at the Fermi level.", "The resistivity times λ is 21.1 × 10⁻¹⁶ Ω m² in the ab plane and 162 along c, with a harmonic mean of 29.7.", "The remaining notes are on the crystal's structure and ground state.", "An estimate puts this formula's other structure higher. It rests on a stored DFT result in VASP's r²SCAN, shifted by a fit to the scale of our DFT code's r²SCAN+rVV10. Only the shift depends on a structure that a learned potential relaxed."]}, "run_times": {"this_property": ["Our DFT code, r²SCAN+rVV10 single point with band energies, 7 runs (12 atoms, 200 k-points): from 9 s (bands at 32 k-points) to 39 s (bands at 320 k-points) on 16 vCPUs (AMD EPYC), summing to 2.5 min.", "BoltzTraP2, band interpolation and Boltzmann transport, 4 runs (12 atoms): from 4 s (8 bands, 32 irreducible k-points) to 6 s (8 bands, 384 irreducible k-points) on 4 vCPUs (AMD EPYC), summing to 18 s.", "Together these used 41 vCPU-minutes."]}}